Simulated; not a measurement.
{"material": "R-3m BaSiF₆(10-10) on Pm-3m Na₃OCl(100)", "family": "junctions of semiconductors and insulators", "design": {"substrate": "Na3OCl", "film": "BaSiF6", "fit": 1}, "method": "One abrupt interface between two stoichiometric slabs in vacuum, at 0 K, with the film strained to the substrate. Indices are on the axes of each space group's standard setting. Each crystal was relaxed beforehand in r²SCAN+rVV10 in VASP. The learned potential PET-MAD ranked its faces and endings, and with D3 chose the arrangement, and but for magnetic metals and some other magnets set the film's thinning and inner displacements and each slab's far face, which DFT holds as they are. r²SCAN+rVV10 in our DFT code (PAW, 480 eV, dipole correction) relaxed up to 6 Å on each side of the interface, and the same atoms of each slab alone, for up to three pairs of endings. The values are those of the pair with the highest work of separation less the cost of its two cuts, which is the potential's less what the bare slabs gain in DFT. Band edges are those of the unstrained bulk crystals in HSE06, plus any spin–orbit shift from r²SCAN in VASP, lined up by the atoms' potentials in each slab's middle, and followed to the interface along any field there.", "check_against_measurements": {"summary": "The valence offsets were compared with published measurements on 103 pairs, whatever face was measured, and the conduction offsets on 40, many of them derived from measured gaps. They were 0.91 and 0.93 eV off (root mean square). Half of the valence offsets were within 0.38 eV, but 19 missed by over 1 eV, and the worst by 3.9 eV. Sorted afterwards, those with a face that is said to be made neutral by a partly filled plane, or with a warning of a field, did no better than predicting no change, and those with a gap of over 6 eV were about 1.2 eV off. The work and the dipole are unchecked. About a fifth of the library was added after this comparison: most of its magnets, ordered alloys and semimetals, every crystal of over 24 atoms, and those with Pr, Nd or a noble gas.", "properties": {"valence offset": {"bar": "missed, with a mean error in a change of 0.92 eV, against a bar of 0.35 and 1.76 for predicting no change", "least_change_taken_as_resolved": "0.95 eV"}, "conduction offset": {"bar": "missed, with a mean error in a change of 0.70 eV, against a bar of 0.35 and 1.42 for predicting no change", "least_change_taken_as_resolved": "0.95 eV"}}}, "warnings": ["Nothing tests how far the two crystals would react in time, or whether this interface could be grown. Other faces, endings or oxygen contents can give very different values."], "substrate": {"formula": "Na3OCl", "space_group": "Pm-3m", "lattice_lengths_A": [4.433, 4.433, 4.433], "face": "(100)", "cells_in_the_ending": 1, "outer_planes_before_relaxing": "Na₂O, NaCl at 2.2 Å", "on_the_relaxed_bare_face": "each element's outermost atom lies at a depth of 0.0 Å for Na, 0.1 Å for O and 2.2 Å for Cl", "hse06_gap_eV": 3.66, "r2scan_rvv10_gap_without_spin_orbit_coupling_eV": 2.75, "spin_orbit_coupling_included": false, "bare_ionisation_energy_eV": 5.16, "bare_electron_affinity_eV": 1.5}, "film": {"formula": "BaSiF6", "space_group": "R-3m", "lattice_lengths_A": [7.131, 7.131, 6.939], "face": "(10-10)", "cells_in_the_ending": 1, "outer_planes_before_relaxing": "F, F₂ at 0.7 Å, BaSi at 1.4 Å, F₃ at 2.1 Å", "on_the_relaxed_bare_face": "each element's outermost atom lies at a depth of 0.0 Å for F, 1.3 Å for Si and 1.4 Å for Ba", "note": "The lattice lengths are the unstrained crystal's, and the bare levels the strained film's.", "hse06_gap_eV": 10.32, "r2scan_rvv10_gap_without_spin_orbit_coupling_eV": 8.84, "spin_orbit_coupling_included": true, "bare_ionisation_energy_eV": 10.5, "bare_electron_affinity_eV": 0.19}, "fit": "2 cells of BaSiF₆(10-10) on 5 of Na₃OCl(100), with [1-21-3] along [012], in 98.2 Å² and 269 atoms; the film is strained by +1.0% and −1.7% in the plane and +0.8% along its normal", "values": {"valence_offset_eV": -4.46, "conduction_offset_eV": 2.19, "work_of_separation_J_per_m2": 0.43, "shortest_distance_across_A": 2.25, "interface_dipole_eV": 0.87, "alignment": "straddling (type I), with the lower conduction edge in Na₃OCl and the higher valence edge in Na₃OCl"}, "standard_errors": {}, "definitions": {"valence_offset_eV": "The film's valence edge less the substrate's.", "conduction_offset_eV": "The film's conduction edge less the substrate's.", "work_of_separation_J_per_m2": "The energy to part the interface into two relaxed slabs, with the film still strained.", "shortest_distance_across_A": "The shortest distance between an atom of the substrate and one of the film.", "interface_dipole_eV": "How far joining raises the film's levels against the substrate's, from where a common vacuum level puts them."}, "search": ["the learned potential PET-MAD, with D3's dispersion, relaxed 32 placings of 2 pairs of endings, and has a work of separation of 0.64 J/m² for this one", "Na₃OCl ends, before relaxing and in one cell of its face, in Na₂O, NaCl at 2.2 Å", "BaSiF₆ ends, before relaxing and in one cell of its face, in F, F₂ at 0.7 Å, BaSi at 1.4 Å, F₃ at 2.1 Å"], "other_endings": ["in the same DFT with Na₃OCl ending in NaCl, Na₂O at 2.2 Å, which ranks 0.11 J/m² behind: valence offset −5.45 eV, conduction offset +1.21 eV, dipole +0.50 eV and work of separation 0.32 J/m², with a bare ionisation energy of 4.55 eV for Na₃OCl and F–Na nearest across (its joined cell's furthest atom, of Cl, moved 0.88 Å)"], "bonding": "shortest distance across 2.25 Å (F–Na, the film's atom first); contacts within 1.17 times their covalent radii and 0.7 Å of both atoms' shortest: F–Na 10.2 per nm² at 2.25–2.59 Å, Ba–O 2.0 per nm² at 2.55–2.66 Å", "structure": {"cell_A": [[4.433, 8.865, 0.0], [-8.865, 4.433, 0.0], [0.0, 0.0, 56.0]], "symbols": "Na Cl Na Na O Na Cl Na Na O Na Cl Na Na O Na Cl Na Na O Na Cl Na Na O Na Cl Na Na O Na Cl Na Na O Na Cl Na Na O Na Cl Na Na O Na Cl Na Na O Na Cl Na Na O Na Cl Na Na O Na Cl Na Na O Na Cl Na Na O Na Cl Na Na O Na Cl Na Na O Na Cl Na Na O Na Cl Na Na O Na Cl Na Na O Na Cl Na Na O Na Cl Na Na O Na Cl Na Na O Na Cl Na Na O Na Cl Na Na O Na Cl Na Na O F F F Ba Si F F F F F F Ba Si F F F F F F Ba Si F F F F F F Ba Si F F F F F F Ba Si F F F F F F Ba Si F F F F F F Ba Si F F F F F F Ba Si F F F F F F Ba Si F F F F F F Ba Si F F F F F F Ba Si F F F F F F Ba Si F F F F F F Ba Si F F F F F F Ba Si F F F F F F Ba Si F F F F F F Ba Si F F F F F F Ba Si F F F F F F Ba Si F F F", "substrate_atoms": 125, "positions_from_the_learned_potential_A": [[-2.22, 6.65, 7.48], [-4.44, 4.43, 7.58], [-4.43, 6.65, 9.67], [-2.23, 4.43, 9.67], [-2.22, 6.65, 9.65], [-2.22, 6.64, 11.87], [-4.44, 4.44, 11.88], [-4.43, 6.65, 14.09], [-2.22, 4.43, 14.09], [-2.22, 6.65, 14.09], [-2.22, 6.65, 16.3], [-4.43, 4.43, 16.3], [-4.43, 6.65, 18.52], [-2.22, 4.43, 18.52], [-2.22, 6.65, 18.52], [-2.22, 6.65, 20.74], [-4.43, 4.43, 20.74], [-4.43, 6.65, 22.95], [-2.22, 4.43, 22.95], [-2.22, 6.65, 22.95], [-2.15, 6.77, 25.23], [-4.16, 4.38, 25.12], [-4.43, 6.66, 27.47], [-2.01, 4.53, 27.28], [-2.19, 6.76, 27.46], [-2.22, 11.08, 7.48], [-4.44, 8.87, 7.58], [-4.43, 11.09, 9.67], [-2.23, 8.87, 9.67], [-2.22, 11.08, 9.65], [-2.22, 11.08, 11.87], [-4.44, 8.87, 11.88], [-4.43, 11.08, 14.09], [-2.22, 8.87, 14.09], [-2.22, 11.08, 14.09], [-2.22, 11.08, 16.3], [-4.43, 8.87, 16.3], [-4.43, 11.08, 18.52], [-2.22, 8.87, 18.52], [-2.22, 11.08, 18.52], [-2.22, 11.08, 20.74], [-4.43, 8.87, 20.74], [-4.43, 11.08, 22.95], [-2.22, 8.87, 22.95], [-2.22, 11.08, 22.95], [-2.26, 11.02, 25.04], [-4.45, 8.88, 24.98], [-4.39, 11.05, 27.22], [-2.15, 8.99, 27.67], [-2.21, 11.18, 27.07], [-6.65, 6.65, 7.48], [4.42, 8.87, 7.58], [-0.0, 2.22, 9.67], [-6.66, 4.43, 9.67], [-6.65, 6.65, 9.65], [-6.65, 6.64, 11.87], [-0.0, 0.01, 11.88], [-0.0, 2.22, 14.09], [-6.65, 4.43, 14.09], [-6.65, 6.65, 14.09], [-6.65, 6.65, 16.3], [0.0, 0.0, 16.3], [-0.0, 2.22, 18.52], [-6.65, 4.43, 18.52], [-6.65, 6.65, 18.52], [-6.65, 6.65, 20.74], [0.0, 0.0, 20.74], [-0.0, 2.22, 22.95], [-6.65, 4.43, 22.95], [-6.65, 6.65, 22.95], [-6.78, 6.53, 25.19], [4.23, 8.94, 25.06], [0.05, 2.21, 28.0], [-6.59, 4.39, 27.77], [-6.66, 6.55, 27.33], [2.22, 6.65, 7.48], [-0.01, 4.43, 7.58], [-0.0, 6.65, 9.67], [2.2, 4.43, 9.67], [2.22, 6.65, 9.65], [2.21, 6.64, 11.87], [-0.0, 4.44, 11.88], [-0.0, 6.65, 14.09], [2.22, 4.43, 14.09], [2.22, 6.65, 14.09], [2.22, 6.65, 16.3], [-0.0, 4.43, 16.3], [-0.0, 6.65, 18.52], [2.22, 4.43, 18.52], [2.22, 6.65, 18.52], [2.22, 6.65, 20.74], [-0.0, 4.43, 20.74], [-0.0, 6.65, 22.95], [2.22, 4.43, 22.95], [2.22, 6.65, 22.95], [2.1, 6.66, 25.25], [-0.07, 4.37, 25.11], [0.01, 6.63, 28.18], [1.98, 4.35, 27.44], [2.27, 6.6, 27.52], [-2.22, 2.22, 7.48], [-0.01, 8.87, 7.58], [-4.43, 2.22, 9.67], [2.2, 8.87, 9.67], [-2.22, 2.22, 9.65], [-2.22, 2.21, 11.87], [-0.0, 8.87, 11.88], [0.0, 11.08, 14.09], [2.22, 8.87, 14.09], [-2.22, 2.22, 14.09], [-2.22, 2.22, 16.3], [-0.0, 8.87, 16.3], [0.0, 11.08, 18.52], [2.22, 8.87, 18.52], [-2.22, 2.22, 18.52], [-2.22, 2.22, 20.74], [-0.0, 8.87, 20.74], [0.0, 11.08, 22.95], [2.22, 8.87, 22.95], [-2.22, 2.22, 22.95], [-2.13, 2.19, 25.22], [0.16, 8.95, 25.11], [-0.07, 11.1, 27.2], [2.14, 8.83, 27.56], [-2.36, 2.26, 27.87], [-2.82, 10.54, 48.52], [-2.94, 4.35, 47.85], [-4.42, 8.77, 47.87], [-4.89, 2.45, 47.05], [-3.83, 10.2, 47.23], [-2.49, 9.37, 46.51], [-1.03, 5.0, 46.5], [2.56, 8.64, 46.36], [-4.74, 9.88, 45.78], [0.24, 9.08, 45.84], [1.0, 6.86, 45.85], [-1.82, 7.18, 45.06], [1.55, 8.29, 45.09], [2.83, 7.46, 44.33], [2.06, 9.72, 44.32], [-0.74, 11.19, 44.33], [0.53, 7.94, 43.78], [-0.79, 5.08, 43.67], [-2.32, 9.47, 43.66], [-5.03, 9.81, 42.99], [-1.71, 10.9, 42.97], [-0.43, 10.05, 42.27], [1.13, 5.67, 42.27], [-1.86, 7.12, 42.26], [-2.68, 10.61, 41.6], [-4.11, 7.68, 41.59], [-3.45, 5.42, 41.59], [0.5, 7.94, 40.89], [-2.82, 6.83, 40.89], [-1.54, 5.99, 40.2], [-2.2, 8.25, 40.2], [-2.97, 3.06, 40.18], [-3.78, 6.55, 39.52], [1.43, 5.84, 39.51], [-0.12, 10.22, 39.51], [-2.82, 10.53, 38.82], [-3.93, 2.77, 38.82], [-2.64, 1.92, 38.12], [-5.52, 10.84, 38.12], [0.36, 7.86, 38.11], [-4.89, 2.49, 37.45], [-1.89, 8.42, 37.44], [-1.23, 6.16, 37.44], [-3.93, 6.47, 36.74], [-0.61, 7.57, 36.74], [0.68, 6.73, 36.05], [0.02, 8.99, 36.05], [-2.97, 10.45, 36.03], [-1.57, 7.29, 35.37], [-3.0, 4.36, 35.36], [-4.56, 8.74, 35.36], [-0.6, 11.27, 34.71], [-3.93, 10.16, 34.69], [-2.66, 9.33, 33.95], [-1.09, 4.95, 33.98], [2.64, 8.58, 33.88], [-4.94, 9.88, 33.33], [0.35, 9.09, 33.37], [1.17, 6.85, 33.04], [-1.64, 7.17, 32.62], [1.64, 8.41, 32.53], [2.98, 7.74, 31.68], [2.23, 9.92, 31.98], [-0.84, 10.96, 31.65], [0.67, 8.29, 31.19], [-1.15, 4.79, 31.02], [-2.46, 9.28, 31.17], [-5.34, 9.85, 30.79], [0.34, 4.27, 30.42], [-0.85, 9.88, 29.47], [0.83, 5.87, 30.25], [-0.3, 4.33, 28.81], [-0.6, 3.89, 48.52], [-5.16, 11.0, 47.85], [-2.21, 2.12, 47.87], [1.76, 4.66, 47.05], [-1.62, 3.55, 47.23], [-0.27, 2.72, 46.51], [-3.25, 11.65, 46.5], [-4.09, 6.42, 46.36], [-2.52, 3.23, 45.78], [-6.41, 6.87, 45.84], [-5.65, 4.65, 45.85], [-8.47, 4.96, 45.06], [-5.1, 6.07, 45.09], [-3.82, 5.25, 44.33], [-4.59, 7.5, 44.32], [1.48, 4.55, 44.33], [-6.12, 5.72, 43.78], [-3.01, 11.73, 43.67], [-0.1, 2.82, 43.66], [-2.81, 3.16, 42.99], [0.5, 4.25, 42.97], [-7.08, 7.83, 42.27], [-5.52, 3.45, 42.27], [-8.51, 4.9, 42.26], [-0.46, 3.96, 41.6], [-1.89, 1.04, 41.59], [3.2, 7.63, 41.59], [-6.15, 5.73, 40.89], [3.82, 9.05, 40.89], [-3.75, 12.64, 40.2], [0.02, 1.6, 40.2], [-5.19, 9.71, 40.18], [2.86, 8.77, 39.52], [-5.22, 3.62, 39.51], [-6.77, 8.0, 39.51], [-0.61, 3.88, 38.82], [-6.15, 9.42, 38.82], [-4.86, 8.57, 38.12], [-3.31, 4.19, 38.12], [-6.29, 5.64, 38.11], [1.76, 4.7, 37.45], [0.32, 1.77, 37.44], [-3.45, 12.8, 37.44], [2.72, 8.68, 36.74], [-7.26, 5.36, 36.74], [-5.97, 4.51, 36.05], [-6.63, 6.77, 36.05], [-0.75, 3.8, 36.03], [-8.22, 5.07, 35.37], [-5.22, 11.01, 35.36], [-2.34, 2.09, 35.36], [1.59, 4.59, 34.76], [-1.73, 3.52, 34.67], [-0.44, 2.68, 33.94], [-3.33, 11.58, 33.98], [-3.95, 6.32, 33.68], [-2.7, 3.27, 33.3], [-6.25, 6.87, 33.27], [-5.54, 4.59, 33.12], [-8.28, 5.03, 32.67], [-5.03, 6.04, 32.4], [-3.8, 5.25, 31.54], [-4.5, 7.5, 31.68], [1.03, 4.22, 31.95], [-6.14, 5.79, 31.17], [-3.15, 11.6, 31.29], [-0.19, 2.65, 30.53], [-3.03, 2.88, 30.33], [-1.97, 10.73, 30.42], [1.8, 3.75, 29.74], [-5.89, 3.29, 29.69], [-3.25, 10.39, 29.3]], "relaxed_positions_A": [[-2.22, 6.65, 7.48], [-4.44, 4.43, 7.58], [-4.43, 6.65, 9.67], [-2.23, 4.43, 9.67], [-2.22, 6.65, 9.65], [-2.22, 6.64, 11.87], [-4.44, 4.44, 11.88], [-4.43, 6.65, 14.09], [-2.22, 4.43, 14.09], [-2.22, 6.65, 14.09], [-2.22, 6.65, 16.3], [-4.43, 4.43, 16.3], [-4.43, 6.65, 18.52], [-2.22, 4.43, 18.52], [-2.22, 6.65, 18.52], [-2.22, 6.65, 20.74], [-4.43, 4.43, 20.74], [-4.43, 6.65, 22.95], [-2.22, 4.43, 22.95], [-2.22, 6.65, 22.95], [-2.06, 6.79, 25.25], [-4.1, 4.46, 25.17], [-4.39, 6.72, 27.41], [-2.04, 4.53, 27.24], [-2.14, 6.77, 27.48], [-2.22, 11.08, 7.48], [-4.44, 8.87, 7.58], [-4.43, 11.09, 9.67], [-2.23, 8.87, 9.67], [-2.22, 11.08, 9.65], [-2.22, 11.08, 11.87], [-4.44, 8.87, 11.88], [-4.43, 11.08, 14.09], [-2.22, 8.87, 14.09], [-2.22, 11.08, 14.09], [-2.22, 11.08, 16.3], [-4.43, 8.87, 16.3], [-4.43, 11.08, 18.52], [-2.22, 8.87, 18.52], [-2.22, 11.08, 18.52], [-2.22, 11.08, 20.74], [-4.43, 8.87, 20.74], [-4.43, 11.08, 22.95], [-2.22, 8.87, 22.95], [-2.22, 11.08, 22.95], [-2.47, 11.1, 25.04], [-4.56, 8.97, 25.16], [-4.25, 11.06, 27.28], [-2.03, 9.02, 27.72], [-2.08, 11.16, 27.05], [-6.65, 6.65, 7.48], [4.42, 8.87, 7.58], [-0.0, 2.22, 9.67], [-6.66, 4.43, 9.67], [-6.65, 6.65, 9.65], [-6.65, 6.64, 11.87], [-0.0, 0.01, 11.88], [0.0, 2.22, 14.09], [-6.65, 4.43, 14.09], [-6.65, 6.65, 14.09], [-6.65, 6.65, 16.3], [0.0, 0.0, 16.3], [0.0, 2.22, 18.52], [-6.65, 4.43, 18.52], [-6.65, 6.65, 18.52], [-6.65, 6.65, 20.74], [0.0, 0.0, 20.74], [0.0, 2.22, 22.95], [-6.65, 4.43, 22.95], [-6.65, 6.65, 22.95], [-6.75, 6.54, 25.2], [4.22, 8.8, 25.22], [0.08, 2.22, 28.05], [-6.47, 4.38, 27.73], [-6.63, 6.56, 27.36], [2.22, 6.65, 7.48], [-0.01, 4.43, 7.58], [-0.0, 6.65, 9.67], [2.2, 4.43, 9.67], [2.22, 6.65, 9.65], [2.21, 6.64, 11.87], [-0.0, 4.44, 11.88], [0.0, 6.65, 14.09], [2.22, 4.43, 14.09], [2.22, 6.65, 14.09], [2.22, 6.65, 16.3], [0.0, 4.43, 16.3], [0.0, 6.65, 18.52], [2.22, 4.43, 18.52], [2.22, 6.65, 18.52], [2.22, 6.65, 20.74], [0.0, 4.43, 20.74], [0.0, 6.65, 22.95], [2.22, 4.43, 22.95], [2.22, 6.65, 22.95], [2.18, 6.63, 25.24], [0.03, 4.41, 25.23], [-0.01, 6.59, 28.25], [2.05, 4.32, 27.41], [2.47, 6.5, 28.02], [-2.22, 2.22, 7.48], [-0.01, 8.87, 7.58], [-4.43, 2.22, 9.67], [2.2, 8.87, 9.67], [-2.22, 2.22, 9.65], [-2.22, 2.21, 11.87], [-0.0, 8.87, 11.88], [0.0, 11.08, 14.09], [2.22, 8.87, 14.09], [-2.22, 2.22, 14.09], [-2.22, 2.22, 16.3], [0.0, 8.87, 16.3], [0.0, 11.08, 18.52], [2.22, 8.87, 18.52], [-2.22, 2.22, 18.52], [-2.22, 2.22, 20.74], [0.0, 8.87, 20.74], [0.0, 11.08, 22.95], [2.22, 8.87, 22.95], [-2.22, 2.22, 22.95], [-2.02, 2.15, 25.23], [0.3, 8.77, 25.27], [0.03, 11.07, 26.88], [2.2, 8.77, 27.64], [-2.36, 2.22, 27.85], [-3.0, 10.61, 48.44], [-3.12, 4.42, 47.78], [-4.6, 8.85, 47.79], [-5.07, 2.52, 46.97], [-4.01, 10.27, 47.15], [-2.67, 9.45, 46.43], [-1.21, 5.08, 46.42], [2.37, 8.71, 46.28], [-4.92, 9.96, 45.71], [0.06, 9.16, 45.77], [0.82, 6.94, 45.77], [-2.01, 7.25, 44.98], [1.37, 8.36, 45.01], [2.65, 7.54, 44.25], [1.87, 9.79, 44.24], [-0.92, 11.27, 44.25], [0.35, 8.01, 43.71], [-0.97, 5.15, 43.59], [-2.5, 9.55, 43.58], [-5.21, 9.88, 42.91], [-1.9, 10.97, 42.89], [-0.61, 10.13, 42.2], [0.94, 5.74, 42.2], [-2.04, 7.19, 42.18], [-2.86, 10.69, 41.52], [-4.29, 7.76, 41.51], [-3.63, 5.49, 41.51], [0.32, 8.02, 40.82], [-3.01, 6.91, 40.81], [-1.72, 6.06, 40.12], [-2.38, 8.33, 40.12], [-3.15, 3.13, 40.1], [-3.97, 6.62, 39.45], [1.25, 5.91, 39.43], [-0.31, 10.29, 39.43], [-3.01, 10.6, 38.74], [-4.12, 2.85, 38.74], [-2.83, 2.0, 38.05], [-5.71, 10.91, 38.04], [0.17, 7.93, 38.03], [-5.08, 2.56, 37.37], [-2.08, 8.5, 37.36], [-1.42, 6.23, 37.36], [-4.12, 6.54, 36.66], [-0.79, 7.65, 36.66], [0.5, 6.8, 35.97], [-0.16, 9.07, 35.97], [-3.15, 10.52, 35.95], [-1.75, 7.36, 35.3], [-3.18, 4.43, 35.28], [-4.74, 8.82, 35.28], [-0.78, 11.34, 34.55], [-4.11, 10.23, 34.59], [-2.82, 9.39, 33.91], [-1.27, 5.03, 33.92], [2.44, 8.66, 33.89], [-5.09, 9.96, 33.23], [0.14, 9.12, 33.32], [0.98, 6.92, 33.04], [-1.85, 7.21, 32.48], [1.47, 8.47, 32.52], [2.84, 7.81, 31.72], [2.02, 9.98, 31.97], [-1.02, 11.1, 31.74], [0.53, 8.3, 31.15], [-1.38, 4.7, 31.12], [-2.6, 9.39, 31.22], [-5.6, 10.09, 30.42], [0.11, 4.24, 30.49], [-0.91, 9.95, 29.61], [0.52, 5.87, 30.36], [-0.55, 4.31, 28.9], [-0.78, 3.96, 48.44], [-5.34, 11.07, 47.78], [-2.39, 2.2, 47.79], [1.58, 4.74, 46.97], [-1.8, 3.62, 47.15], [-0.46, 2.8, 46.43], [-3.43, 11.73, 46.42], [-4.28, 6.5, 46.28], [-2.71, 3.31, 45.71], [-6.59, 6.94, 45.77], [-5.83, 4.72, 45.77], [-8.66, 5.03, 44.98], [-5.28, 6.15, 45.01], [-4.0, 5.32, 44.25], [-4.78, 7.58, 44.24], [1.29, 4.62, 44.25], [-6.3, 5.8, 43.71], [-3.19, 11.8, 43.59], [-0.28, 2.9, 43.58], [-2.99, 3.23, 42.91], [0.32, 4.32, 42.89], [-7.26, 7.91, 42.2], [-5.71, 3.52, 42.2], [-8.69, 4.98, 42.18], [-0.64, 4.04, 41.52], [-2.08, 1.11, 41.51], [3.02, 7.71, 41.51], [-6.33, 5.8, 40.82], [3.64, 9.12, 40.81], [-3.94, 12.71, 40.12], [-0.16, 1.68, 40.12], [-5.37, 9.78, 40.1], [2.68, 8.84, 39.45], [-5.4, 3.7, 39.43], [-6.96, 8.08, 39.43], [-0.79, 3.95, 38.74], [-6.33, 9.49, 38.74], [-5.04, 8.65, 38.05], [-3.49, 4.26, 38.04], [-6.48, 5.72, 38.03], [1.57, 4.78, 37.37], [0.14, 1.85, 37.36], [-3.63, 12.88, 37.36], [2.53, 8.76, 36.66], [-7.44, 5.43, 36.66], [-6.15, 4.58, 35.97], [-6.81, 6.85, 35.97], [-0.94, 3.87, 35.95], [-8.4, 5.15, 35.3], [-5.4, 11.08, 35.28], [-2.52, 2.17, 35.28], [1.44, 4.67, 34.61], [-1.91, 3.59, 34.58], [-0.62, 2.75, 33.88], [-3.5, 11.67, 33.92], [-4.12, 6.46, 33.65], [-2.87, 3.33, 33.23], [-6.42, 6.95, 33.26], [-5.7, 4.71, 33.12], [-8.45, 5.1, 32.6], [-5.2, 6.16, 32.36], [-3.97, 5.37, 31.52], [-4.72, 7.62, 31.65], [0.83, 4.19, 31.98], [-6.33, 5.86, 31.16], [-3.32, 11.7, 31.23], [-0.35, 2.59, 30.58], [-3.19, 2.87, 30.17], [-2.09, 10.81, 30.46], [1.56, 3.78, 29.77], [-5.98, 3.36, 29.73], [-3.27, 10.43, 29.28]], "largest_force_eV_per_A": 0.13}, "run_times": ["structure search with the learned potential PET-MAD and D3 (269 atoms): 1,058 s on 16 vCPUs (AMD EPYC).", "r²SCAN+rVV10 potentials and edges of a bulk crystal in our DFT code, 2 runs (5 to 8 atoms): 4 to 7 s each on 16 vCPUs (AMD EPYC, Intel Xeon).", "HSE06 band edges of a bulk crystal in our DFT code, 2 runs (5 to 8 atoms): 7 to 8 s each on 16 vCPUs (AMD EPYC).", "r²SCAN+rVV10 relaxation of a slab in our DFT code, 6 runs (125 to 269 atoms): 29 to 3,695 s each on 16 vCPUs (AMD EPYC, Intel Xeon).", "r²SCAN+rVV10 single point of a slab in our DFT code, 5 runs (125 to 269 atoms): 21 to 212 s each on 16 vCPUs (AMD EPYC, Intel Xeon)."]}